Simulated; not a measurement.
{"formula": "CaHfSe3", "space_group": "P6_3/mmc", "property": "phonon spectrum", "method": {"name": "harmonic phonons by finite displacements in r²SCAN+rVV10", "program": "Our DFT code for the forces and phonopy 4.13 for the interpolation, with our own scripts for the force constants and sums", "known_error": "In our tests of r²SCAN, 11 of 136 crystals with a measured structure had an imaginary mode, and in 7 crystals whose lowest mode was at 20i to 73i cm⁻¹, VASP's lay within 9 cm⁻¹ of it."}, "notes": ["The force constants are from frozen waves at 4 distinct wavevectors, on a superlattice that is at least 12 Å across.", "The electrons are smeared by 0.15 eV, which weakens any anomaly that comes from the Fermi surface.", "The zone's boundary is listed only where a wave doubles the cell.", "In a metal an imaginary mode can depend on the functional: in our test on a compound without moments, one of about 70i cm⁻¹ in r²SCAN was a real 75 in PBEsol.", "The k-points can move a metal's low modes far: in our tests a denser mesh raised one by half in one metal, and made a large imaginary one real in another.", "The dispersion's lines are in the reciprocal axes of the conventional cell, and run from Γ up to the wave that doubles the primitive cell. A point with * is interpolated, which is least sure for the lowest branches, and can make a real mode imaginary.", "A negative frequency is an imaginary one.", "The values leave out spin–orbit coupling."], "caution": "Some of these results are doubtful; see the notes after them.", "values": {"has_imaginary_modes": true, "most_imaginary_frequency_cm-1": -100, "most_imaginary_at": "Γ", "highest_frequency_cm-1": 257, "optical_frequencies_at_gamma_cm-1": [-100, -98, -98, -88, -87, -85, -85, -73, -42, -42, 84, 84, 86, 110, 110, 125, 125, 152, 152, 174, 185, 185, 187, 191, 191, 241, 257], "frequencies_at_zone_boundary_cm-1": {"A": [-92, -92, -92, -92, -90, -90, -68, -68, -36, -36, -36, -36, 90, 90, 90, 90, 110, 110, 136, 136, 136, 136, 187, 187, 187, 187, 202, 202, 245, 245], "M": [-91, -90, -84, -79, -64, -60, -56, -53, -37, 33, 55, 65, 84, 86, 88, 96, 107, 112, 126, 134, 152, 159, 162, 182, 184, 204, 212, 226, 228, 251], "L": [-90, -90, -75, -75, -63, -63, -54, -54, 31, 31, 57, 57, 82, 82, 98, 98, 104, 104, 140, 140, 148, 148, 186, 186, 190, 190, 212, 212, 236, 236]}, "dispersion_cm-1": {"(ζ, 0, 0)": {"ζ = 0": [-100, -98, -98, -88, -87, -85, -85, -73, -42, -42, 0, 0, 0, 84, 84, 86, 110, 110, 125, 125, 152, 152, 174, 185, 185, 187, 191, 191, 241, 257], "ζ = 1/4*": [-96, -89, -85, -82, -78, -77, -70, -40, -37, -33, -15, 32, 52, 83, 85, 94, 106, 113, 125, 130, 152, 155, 167, 184, 185, 197, 199, 206, 244, 250], "ζ = 1/2": [-91, -90, -84, -79, -64, -60, -56, -53, -37, 33, 55, 65, 84, 86, 88, 96, 107, 112, 126, 134, 152, 159, 162, 182, 184, 204, 212, 226, 228, 251]}, "(ζ, ζ, 0)": {"ζ = 0": [-100, -98, -98, -88, -87, -85, -85, -73, -42, -42, 0, 0, 0, 84, 84, 86, 110, 110, 125, 125, 152, 152, 174, 185, 185, 187, 191, 191, 241, 257], "ζ = 1/3*": [-85, -82, -82, -70, -70, -55, -24, -20, 5, 5, 44, 44, 79, 86, 92, 92, 111, 111, 130, 130, 156, 156, 159, 182, 192, 192, 220, 227, 240, 240], "ζ = 1/2": [-91, -90, -84, -79, -64, -60, -56, -53, -37, 33, 55, 65, 84, 86, 88, 96, 107, 112, 126, 134, 152, 159, 162, 182, 184, 204, 212, 226, 228, 251]}, "(0, 0, ζ)": {"ζ = 0": [-100, -98, -98, -88, -87, -85, -85, -73, -42, -42, 0, 0, 0, 84, 84, 86, 110, 110, 125, 125, 152, 152, 174, 185, 185, 187, 191, 191, 241, 257], "ζ = 1/4*": [-97, -96, -96, -88, -88, -87, -74, -70, -36, -36, -25, -25, 60, 80, 80, 103, 103, 128, 128, 140, 145, 147, 147, 186, 186, 190, 190, 207, 241, 255], "ζ = 1/2": [-92, -92, -92, -92, -90, -90, -68, -68, -36, -36, -36, -36, 90, 90, 90, 90, 110, 110, 136, 136, 136, 136, 187, 187, 187, 187, 202, 202, 245, 245]}}, "density_of_states": {"bin_width_cm-1": 20, "percent_of_modes": [1, 4, 5, 2, 10, 6, 8, 9, 1, 11, 5, 3, 4], "percent_imaginary": 30.5}, "mean_frequency_cm-1": null, "zero_point_energy_meV_per_atom": null, "vibrational_entropy_J_per_K_mol_atoms": null, "isochoric_heat_capacity_J_per_K_mol_atoms": null}, "structure": {"cell": {"a": 6.953, "c": 6.274}, "sites": [["Ca", "2c", "1/3", "2/3", 0.25], ["Hf", "2a", 0, 0, 0], ["Se", "6h", 0.8238, 0.6476, 0.25]], "relaxed_in": "r²SCAN+rVV10", "starting_structure": "a guess, made by putting other elements into a known structure and scaling its cell"}, "ground_state": {"method": "r²SCAN+rVV10", "program": "our DFT code", "energy_above_hull_meV_per_atom": 359, "magnetic_order": "none"}, "notes_on_the_results": {"notes": ["The imaginary modes weren't calculated again with more k-points, although too few can make one where the bands are steep.", "There are imaginary modes at 4 of the 4 wavevectors that were calculated. The lowest calculated mode is 100i cm⁻¹ at Γ. It has 100% of its kinetic energy on Se, and moves the atoms mostly perpendicular to c. Se moves furthest. So the crystal, as calculated, would distort at 0 K, unless zero-point motion prevents it. Heat can make such a structure stable, which harmonic phonons can't show.", "The sums over the modes don't count as values, since they need every mode to be real. With every imaginary mode, which is 30.5% of all, taken as a real one of the same size, the sums over the zone give a mean frequency of 116 cm⁻¹, a zero-point energy of 21.6 meV per atom, and at 298 K an entropy of 44.5 and a heat capacity of 24.1 J/(K·mol of atoms).", "It's calculated as a metal, without LO–TO splitting, so if the real crystal has a gap, the top of each band of modes may be too low.", "The remaining notes are on the crystal's structure and ground state.", "The ground state's bands, in r²SCAN+rVV10, touch or overlap only slightly, and that functional can close a real gap."]}, "run_times": {"this_property": ["Our DFT code, r²SCAN+rVV10 single point (10 atoms, 384 k-points): 34 s on 4 vCPUs (AMD EPYC).", "Our DFT code, r²SCAN+rVV10 single point, 19 runs: from 32 s (10 atoms, 384 k-points) to 1.8 min (20 atoms, 192 k-points) on 16 vCPUs (AMD EPYC), summing to 24 min.", "phonopy, phonon spectrum and thermal properties from given force constants (10 atoms): 2 s on 4 vCPUs (Intel Xeon).", "phonopy, phonon density of states from given force constants (10 atoms): 2 s on 4 vCPUs (Intel Xeon).", "phonopy, phonon dispersion from given force constants (10 atoms): 1 s on 4 vCPUs (Intel Xeon).", "Together these used 6.3 vCPU-hours."]}}